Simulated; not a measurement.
{"series": "Adsorption of HfCl4 on hydroxylated HfO₂", "what_changes": "its form and face", "about": "These values are gathered from the members' own records, and the series may have further members that aren't given here. A pair of members is compared in the methods that have both. The methods disagree on it if two put it in opposite orders, each by more than any stated margin, and it's otherwise too close to tell if one is within that margin. Signs are counted likewise. A percentage is null where the mean size is within the margin. Agreement between methods doesn't show that they're right.", "quantities": [{"quantity": "adsorption energy, in eV", "methods_and_checks": ["Plane-wave PAW DFT, with one adsorbate in a periodic slab's cell. A learned potential proposed the poses, r²SCAN+rVV10 relaxed the best, and the other functionals took its lowest structure, which they relaxed again on metals and left as it was elsewhere, so another form may be lower in them. Each value is for the lowest structure found in which the adsorbate stays whole, counted from the clean slab and the free adsorbate, and is negative for binding. A member that reacted in every start, or in effect in its lowest structure, is missing. Reactions weren't searched for and no barrier was calculated, so a member with no remark on a lower product may be only metastable too. Members can also differ in their cell, as each one's coverage shows, and unlike surfaces in their slab's thickness and in how fully they're ended."], "members": [{"member": "hydroxylated monoclinic HfO₂(-111), with 2.3 terminal OH and 2.3 bridging OH per nm²", "note": "0.8 per nm²; Hf bonded to the surface's O at 2.01 Å, hydrogen-bonded, with 1 Hf–Cl bond much stretched, with 1 Hf–O bond of the slab opened; the search also met a lower product of a reaction, at -3.20 eV in r²SCAN+rVV10; its class is unchecked against measurements; its own record has a doubt", "r²SCAN+rVV10": -3.18, "rev-vdW-DF2": -2.65, "RPBE-D3": -2.37, "HSE06-D3": -3.42, "ωB97M-V": -3.36}, {"member": "hydroxylated monoclinic HfO₂(001), with 7.6 bridging OH per nm²", "note": "0.9 per nm²; Hf bonded to the surface's O at 2.05 Å, hydrogen-bonded, with 1 Hf–Cl bond much stretched; its class is unchecked against measurements; its own record has a doubt", "r²SCAN+rVV10": -2.85, "rev-vdW-DF2": -2.35, "RPBE-D3": -1.93, "HSE06-D3": -3.06, "ωB97M-V": -3.08}, {"member": "amorphous HfO₂ with 6.7 OH per nm²", "note": "0.8 per nm²; Hf bonded to the surface's O at 2.13 Å, hydrogen-bonded, reaching below the outermost atoms; its class is unchecked against measurements", "r²SCAN+rVV10": -2.85, "rev-vdW-DF2": -2.36, "RPBE-D3": -2.17, "HSE06-D3": -3.03, "ωB97M-V": -3.01}], "agreement": {"margin": 0.05, "all methods": {"on_each_member's_sign": {"agree": 3, "disagree": 0}, "on_each_pair's_order": {"agree": 2, "disagree": 1}}, "rev-vdW-DF2 against r²SCAN+rVV10": {"on_each_member's_sign": {"agree": 3, "disagree": 0}, "on_each_pair's_order": {"agree": 2, "disagree": 0, "too_close_to_tell": 1}, "mean_difference": 0.507, "mean_absolute_difference_as_percent_of_the_mean_size": 17.1, "mean_absolute_difference_in_changes_between_members_as_percent_of_their_mean_size": 12.1}, "RPBE-D3 against r²SCAN+rVV10": {"on_each_member's_sign": {"agree": 3, "disagree": 0}, "on_each_pair's_order": {"agree": 2, "disagree": 0, "too_close_to_tell": 1}, "mean_difference": 0.803, "mean_absolute_difference_as_percent_of_the_mean_size": 27.1, "mean_absolute_difference_in_changes_between_members_as_percent_of_their_mean_size": 72.7}, "HSE06-D3 against r²SCAN+rVV10": {"on_each_member's_sign": {"agree": 3, "disagree": 0}, "on_each_pair's_order": {"agree": 2, "disagree": 0, "too_close_to_tell": 1}, "mean_difference": -0.21, "mean_absolute_difference_as_percent_of_the_mean_size": 7.1, "mean_absolute_difference_in_changes_between_members_as_percent_of_their_mean_size": 18.2}, "ωB97M-V against r²SCAN+rVV10": {"on_each_member's_sign": {"agree": 3, "disagree": 0}, "on_each_pair's_order": {"agree": 2, "disagree": 0, "too_close_to_tell": 1}, "mean_difference": -0.19, "mean_absolute_difference_as_percent_of_the_mean_size": 6.4, "mean_absolute_difference_in_changes_between_members_as_percent_of_their_mean_size": 21.2}}}]}